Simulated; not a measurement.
{"formula": "CaAlSiN3", "space_group": "P2_1", "property": "infrared spectrum", "method": {"name": "r²SCAN, from the harmonic vibrations at Γ and the Born charges", "program": "dft", "known_error": "In our tests of r²SCAN on 200 measured infrared and Raman lines of 41 crystals, half of the frequencies were within 1.6% and nine in ten within 7%, soft ones worst, but no intensity was compared with a measurement."}, "notes": ["By symmetry, the optical modes are 17A + 16B, seen in both Raman and infrared spectra.", "Only a few kinds of bond are examined in naming a mode's motion, so it may also stretch others.", "The lines are at their harmonic, transverse frequencies. Stability away from Γ wasn't calculated. Intensities are areas, averaged over directions and for a mole of the formula as it's written. A relative one has the largest as 100. Brackets give the direction of the field that is absorbed. Only the main shares of the kinetic energy are given.", "The remaining notes are on the crystal's structure and ground state.", "The gap in r²SCAN is typically 20 to 30% too narrow, by our tests."], "values": {"infrared_active_lines": 33, "strongest_line_cm-1": 884, "its_intensity_km_per_mol": 1074, "total_intensity_km_per_mol": 6818, "highest_polar_longitudinal_frequency_cm-1": 1025, "lines": [{"frequency_cm-1": 183, "symmetry": "A (∥ b)", "relative_intensity": 0, "raman_active": true, "kinetic_energy": "Ca 79%"}, {"frequency_cm-1": 195, "symmetry": "A (∥ b)", "relative_intensity": 2, "raman_active": true, "kinetic_energy": "Ca 79%"}, {"frequency_cm-1": 213, "symmetry": "B (⊥ b)", "relative_intensity": 14, "raman_active": true, "kinetic_energy": "Ca 75%"}, {"frequency_cm-1": 226, "symmetry": "A (∥ b)", "relative_intensity": 15, "raman_active": true, "kinetic_energy": "Ca 73%"}, {"frequency_cm-1": 237, "symmetry": "B (⊥ b)", "relative_intensity": 4, "raman_active": true, "kinetic_energy": "Ca 89%"}, {"frequency_cm-1": 263, "symmetry": "A (∥ b)", "relative_intensity": 0, "raman_active": true, "kinetic_energy": "N 52%, Al 23%, Si 17%"}, {"frequency_cm-1": 286, "symmetry": "B (⊥ b)", "relative_intensity": 23, "raman_active": true, "kinetic_energy": "Ca 69%, N 16%"}, {"frequency_cm-1": 318, "symmetry": "A (∥ b)", "relative_intensity": 2, "raman_active": true, "kinetic_energy": "N 85%"}, {"frequency_cm-1": 322, "symmetry": "B (⊥ b)", "relative_intensity": 0, "raman_active": true, "kinetic_energy": "N 88%"}, {"frequency_cm-1": 331, "symmetry": "A (∥ b)", "relative_intensity": 0, "raman_active": true, "kinetic_energy": "Al 33%, N 29%, Si 23%"}, {"frequency_cm-1": 388, "symmetry": "B (⊥ b)", "relative_intensity": 9, "raman_active": true, "kinetic_energy": "N 52%, Al 40%"}, {"frequency_cm-1": 401, "symmetry": "A (∥ b)", "relative_intensity": 13, "raman_active": true, "kinetic_energy": "Al 42%, N 35%, Si 22%"}, {"frequency_cm-1": 404, "symmetry": "B (⊥ b)", "relative_intensity": 1, "raman_active": true, "kinetic_energy": "N 61%, Si 23%, Al 16%"}, {"frequency_cm-1": 419, "symmetry": "A (∥ b)", "relative_intensity": 0, "raman_active": true, "kinetic_energy": "N 59%, Al 21%, Si 16%"}, {"frequency_cm-1": 430, "symmetry": "B (⊥ b)", "relative_intensity": 20, "raman_active": true, "kinetic_energy": "N 54%, Al 29%, Si 15%"}, {"frequency_cm-1": 433, "symmetry": "A (∥ b)", "relative_intensity": 13, "raman_active": true, "kinetic_energy": "N 55%, Al 30%"}, {"frequency_cm-1": 506, "symmetry": "B (⊥ b)", "relative_intensity": 52, "raman_active": true, "kinetic_energy": "N 56%, Al 42%"}, {"frequency_cm-1": 508, "symmetry": "A (∥ b)", "relative_intensity": 15, "raman_active": true, "kinetic_energy": "N 66%, Al 23%"}, {"frequency_cm-1": 532, "symmetry": "B (⊥ b)", "relative_intensity": 9, "raman_active": true, "kinetic_energy": "Al 49%, N 26%, Si 25%"}, {"frequency_cm-1": 556, "symmetry": "A (∥ b)", "relative_intensity": 7, "raman_active": true, "kinetic_energy": "Si 48%, N 34%, Al 18%"}, {"frequency_cm-1": 588, "symmetry": "B (⊥ b)", "relative_intensity": 5, "raman_active": true, "kinetic_energy": "N 42%, Si 40%, Al 17%"}, {"frequency_cm-1": 594, "symmetry": "A (∥ b)", "relative_intensity": 0, "raman_active": true, "kinetic_energy": "Si 43%, Al 41%, N 15%"}, {"frequency_cm-1": 624, "symmetry": "B (⊥ b)", "relative_intensity": 4, "raman_active": true, "kinetic_energy": "Si 55%, Al 25%, N 19%"}, {"frequency_cm-1": 703, "symmetry": "A (∥ b)", "relative_intensity": 48, "raman_active": true, "kinetic_energy": "N 79%", "motion": "stretches Si–N"}, {"frequency_cm-1": 721, "symmetry": "B (⊥ b)", "relative_intensity": 53, "raman_active": true, "kinetic_energy": "N 77%"}, {"frequency_cm-1": 727, "symmetry": "A (∥ b)", "relative_intensity": 62, "raman_active": true, "kinetic_energy": "N 77%, Al 19%"}, {"frequency_cm-1": 783, "symmetry": "B (⊥ b)", "relative_intensity": 77, "raman_active": true, "kinetic_energy": "N 74%, Si 23%", "motion": "stretches Si–N"}, {"frequency_cm-1": 842, "symmetry": "B (⊥ b)", "relative_intensity": 49, "raman_active": true, "kinetic_energy": "N 83%", "motion": "stretches Si–N"}, {"frequency_cm-1": 849, "symmetry": "A (∥ b)", "relative_intensity": 21, "raman_active": true, "kinetic_energy": "N 85%", "motion": "stretches Si–N"}, {"frequency_cm-1": 871, "symmetry": "A (∥ b)", "relative_intensity": 1, "raman_active": true, "kinetic_energy": "N 75%, Si 23%", "motion": "stretches Si–N"}, {"frequency_cm-1": 884, "symmetry": "B (⊥ b)", "relative_intensity": 100, "raman_active": true, "kinetic_energy": "N 78%, Si 20%", "motion": "stretches Si–N"}, {"frequency_cm-1": 910, "symmetry": "B (⊥ b)", "relative_intensity": 5, "raman_active": true, "kinetic_energy": "N 95%", "motion": "stretches Si–N"}, {"frequency_cm-1": 914, "symmetry": "A (∥ b)", "relative_intensity": 6, "raman_active": true, "kinetic_energy": "N 89%", "motion": "stretches Si–N"}]}, "structure": {"cell": {"a": 5.648, "b": 5.043, "c": 5.662, "beta": 119.6}, "sites": [["Ca", "2a", 0.1905, 0, 0.0059], ["Al", "2a", 0.1683, 0.4686, 0.6528], ["Si", "2a", 0.4833, 0.9722, 0.6499], ["N", "2a", 0.1739, 0.1059, 0.5836], ["N", "2a", 0.2604, 0.5061, 0.0166], ["N", "2a", 0.4213, 0.6305, 0.5672]], "relaxed_in": "r²SCAN", "starting_structure": "a guess, made by putting other elements into another crystal's structure, and relaxing or resizing it with learned potentials"}, "ground_state": {"method": "r²SCAN", "program": "dft", "energy_above_hull_meV_per_atom": 0, "magnetic_order": "none"}, "notes_on_the_results": {"notes": ["The Born charges, as means over directions and each element's atoms, are 2.39 for Ca, 2.61 for Al, 3.08 for Si and −2.69 for N. A line's dipole needn't follow from the mean Born charges, since their principal values run from −3.45 to −2.05 for N."]}, "run_times": {"this_property": ["r²SCAN DFPT Γ-point phonons, permittivity and Born charges with their ground state (12 atoms, 64 k-points, further k-points of its own for the field's response): 24 s on 16 vCPUs (AMD EPYC)."]}}